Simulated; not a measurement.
{"property": "segregation of a dopant, solute or vacancy to a planar fault", "host": "InAs", "host_structure": "zinc-blende", "fault": "intrinsic stacking fault on (1 1 1)", "guest": "Ti on a site of In, at a charge of +1", "series": ["Guests on sites of In at the intrinsic stacking fault on (1 1 1) in zinc-blende InAs"], "definition": "A segregation energy is that of the cell with the guest at a site, less that with it at the reference, 13.7 Å from the fault's middle. A negative one means that the fault binds the guest. The cell has a uniform background of opposite charge, and no free carriers. The record is for this charge alone, which needn't be the stable one. The fault is polar: in r²SCAN an electron's potential energy steps by +0.029 eV across it, as the height rises towards the cation face. So a positive guest lies 0.029 eV higher anywhere below the fault, until free carriers screen the step. Its energies are shifted to count from the crystal on the other side, with the repeated cell's own field taken out. Every method takes r²SCAN's step, so they agree more than they otherwise would. ", "method": "r²SCAN in VASP 6.6.1, with plane waves and PAW, in a fixed periodic cell of 192 sites, in which the faults lie 28 Å apart and the guest 15.0 Å from its images. The learned potential PET-MAD, which knows no charge, relaxed 20 starts, with the guest or its neighbours pushed off each site. r²SCAN relaxed every atom, from each ideal site, shaken and without symmetry. It took the PAW files As, In and Ti_sv, and our own optimiser moved the atoms. Any Bader charges are critic2's, on VASP's grid, and any moments are within the PAW spheres. The plane waves had a cutoff of 350 eV, with Gaussian smearing of 0.01 eV, and energies are taken to zero width. The k-mesh was 2×2×1, shifted off Γ. Each final structure was run with and without spin, unless it had closed shells and a gap of over 0.4 eV, and the lower state kept. HSE06 and PBEsol repeated the main sites as single points on r²SCAN's structures, at 350 and 350 eV. The structures were scaled by 0.999 for PBEsol, which brings the pure host to that functional's own volume. HSE06 began from r²SCAN's spin, at the one k-point (¼, ¼, ¼) and with a coarser grid for the orbitals, and its energies add r²SCAN's change from those to its own mesh and grid. There is no spin–orbit coupling, and no vibration or temperature. Neighbours are listed out to 3.24 Å, or to 1.22 times the nearest one's distance if that is more. The clean fault's and the perfect crystal's values are from smaller cells, with their own meshes and cutoffs. VASP's warning BRMIX is harmless where it comes from starting a charged cell with neutral atoms' densities.", "known_errors": "No segregation energy has been checked against a measurement. Wider or longer cells moved ten guests' energies by 0.003 eV (3%) on average, and at most by 0.019. A search with about three times the starts, and harder shakes, changed one of 32 cases drawn at random by over 0.01 eV: an interstitial H, by 0.08. None of those guests had a lone pair. Any checks and tests that are quoted were made in another program, our DFT code, on like cells. On 33 cases in semiconductors, the two programs' segregation energies differed on average by 0.005 eV (2%) in r²SCAN and 0.004 (2%) in HSE06, and at most by 0.04 of 1.5 eV.", "segregation_energy_on_the_site_nearest_the_fault's_middle_eV": {"r2SCAN": -0.051, "HSE06": -0.049, "PBEsol": -0.066}, "agreement": "The methods agree on the sign. They span 0.017, or 31% of their mean size.", "sites": [{"height_ang": 0.44, "segregation_energy_eV": {"r2SCAN": -0.051, "HSE06": -0.049, "PBEsol": -0.066}, "r2SCAN": {"without_the_guest": {"stacking": "hexagonal", "neighbours_ang": "3 As at 2.656, 1 As at 2.662"}, "neighbours_ang": "1 As at 2.494, 3 As at 2.504", "move_off_the_site_ang": 0.01, "bader_charge_e": 1.5, "gap_on_a_mesh_that_misses_the_band_edges_eV": 0.93}}, {"height_ang": -3.11, "segregation_energy_eV": {"r2SCAN": -0.031, "HSE06": -0.029, "PBEsol": -0.043}, "r2SCAN": {"without_the_guest": {"stacking": "hexagonal", "neighbours_ang": "3 As at 2.656, 1 As at 2.663"}, "neighbours_ang": "1 As at 2.489, 3 As at 2.504", "move_off_the_site_ang": 0.02, "bader_charge_e": 1.5, "gap_on_a_mesh_that_misses_the_band_edges_eV": 0.92}}, {"height_ang": 3.99, "segregation_energy_eV": {"r2SCAN": -0.011}, "r2SCAN": {"without_the_guest": {"stacking": "cubic", "neighbours_ang": "4 As at 2.654"}, "neighbours_ang": "4 As at 2.502", "move_off_the_site_ang": 0.03, "bader_charge_e": 1.5, "gap_on_a_mesh_that_misses_the_band_edges_eV": 0.89}}, {"height_ang": 11.07, "segregation_energy_eV": {"r2SCAN": 0.001}, "r2SCAN": {"without_the_guest": {"stacking": "cubic", "neighbours_ang": "4 As at 2.654"}, "neighbours_ang": "4 As at 2.499", "move_off_the_site_ang": 0.0, "bader_charge_e": 1.5, "gap_on_a_mesh_that_misses_the_band_edges_eV": 0.86}}, {"height_ang": -13.73, "role": "the reference", "stands_at_eV": 0.028, "r2SCAN": {"without_the_guest": {"stacking": "cubic", "neighbours_ang": "4 As at 2.654"}, "neighbours_ang": "2 As at 2.498, 2 As at 2.501", "move_off_the_site_ang": 0.0, "bader_charge_e": 1.5, "gap_on_a_mesh_that_misses_the_band_edges_eV": 0.85}}], "clean_fault_r2SCAN": {"energy_mJ_per_m2": 27.8, "expansion_along_the_normal_ang": 0.015, "volume_for_each_site_ang3": 28.82}, "perfect_crystal_r2SCAN": {"space_group": "F-43m (216)", "unstrained_cell_to_which_the_indices_refer": {"a_ang": 6.131, "b_ang": 6.131, "c_ang": 6.131, "alpha": 90.0, "beta": 90.0, "gamma": 90.0}, "bulk_modulus_at_fixed_shape_and_sites_GPa": 59, "unstrained_gap_on_its_own_denser_mesh_eV": 0.04}, "structures_r2SCAN": {"about": "The atoms are those nearest the guest, in Å from it, with z along the fault's normal.", "cell_ang": [[13.006, -7.509, 0.0], [0.0, 15.018, 0.0], [0.0, 0.0, 28.333]], "at_a_height_of_0.44_ang": ["Ti 0.000 0.000 0.000", "As 0.002 0.001 2.494", "As -2.047 -1.182 -0.827", "As 0.001 2.363 -0.827", "As 2.048 -1.181 -0.827", "In -2.152 -1.243 -3.534", "In 0.001 2.486 -3.534", "In 2.153 -1.242 -3.534", "In -2.145 -3.753 0.019", "In -4.323 0.019 0.019", "In 2.178 3.736 0.019", "In 2.148 -3.753 0.019", "In -2.176 3.736 0.019", "In 4.325 0.018 0.019", "In -2.167 -1.252 3.533", "In 0.002 2.506 3.533", "In 2.171 -1.252 3.533", "As 0.000 0.000 -4.451"], "at_the_reference": ["Ti 0.000 0.000 0.000", "As 0.002 0.000 2.496", "As -2.043 1.179 -0.827", "As 2.045 1.179 -0.827", "As 0.001 -2.360 -0.827", "In -2.145 1.239 -3.532", "In 0.002 -2.479 -3.532", "In 2.149 1.239 -3.532", "In -2.168 -1.253 3.519", "In 0.002 2.506 3.518", "In 2.172 -1.253 3.518", "In -4.321 -0.016 0.013", "In -2.146 3.751 0.012", "In -2.173 -3.736 0.013", "In 2.150 3.750 0.013", "In 4.324 -0.016 0.012", "In 2.176 -3.736 0.012"]}, "run_times": ["r²SCAN relaxation of the perfect crystal, in VASP (2 atoms): 139 s on 16 vCPUs (AMD EPYC).", "r²SCAN relaxation of a fault, with single points of it and of the perfect crystal, in VASP, 2 runs (16 to 28 atoms): 176 to 426 s each on 32 vCPUs (AMD EPYC).", "a search of a guest's sites and forms on the learned potential PET-MAD (192 atoms): 103 s on 16 vCPUs (AMD EPYC).", "r²SCAN runs of the wide cell without a guest, in VASP, 2 runs (192 atoms): 789 to 2,440 s each on 32 vCPUs (AMD EPYC).", "r²SCAN relaxation and single point of a guest at one site, in VASP, 5 runs (192 atoms): 2,522 to 4,351 s each on 32 vCPUs (AMD EPYC).", "HSE06 single points on r²SCAN's structures, in VASP, 3 runs (192 atoms): 3,156 to 3,253 s each on 32 vCPUs (AMD EPYC).", "PBEsol search for the perfect crystal's volume, in VASP (2 atoms): 15 s on 16 vCPUs (AMD EPYC).", "PBEsol single points on r²SCAN's structures, in VASP, 3 runs (192 atoms): 615 to 677 s each on 32 vCPUs (AMD EPYC, Intel Xeon)."]}